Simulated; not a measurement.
{"formula": "AgAs3S5", "space_group": "C2/m", "property": "orbital make-up of the electronic states", "method": {"name": "r²SCAN, with Löwdin's projections of the states", "program": "our DFT code", "known_error": "In our tests on 61 crystals, our DFT code and VASP agreed within 0.05 eV on a centre and 1 point on a share nine times in ten, but another choice of orbitals often changes a share by 10 to 60% of itself, and typically moves a centre by 0.1 eV, or by 0.3 for an early metal's d and 0.7 for a metal's p."}, "notes": ["Our DFT code projects the states on free atoms' orbitals, made orthogonal by Löwdin's method, and our own script averages over energy, so counts and shares are approximate.", "A shell's centre is the mean energy of the middle 80% of its filled states, over all its element's atoms, and its marks are the means around their 10% and 90% points. Its count includes its share of the bonds, so a formally empty shell has one too.", "Energies are from the valence-band top, and states are counted down to −12 eV, or −17 for As 4s, As 4p and S 3p. A shell may have gaps between its marks, so its centre is a mean and needn't be a level. Weight in a distant band can pull a mark far out, and the centre too.", "The shares of the highest filled and the lowest empty state are means over any states that are degenerate with them. Those within 0.3 eV can differ, since a flatter band nearby can outweigh that state.", "The rest of the states lies in shells that aren't named, such as most elements' outer s, or in no orbital, as between the atoms. Most metals' empty p shells aren't projected on, so their neighbours' counts and shares take in part of that weight.", "The remaining notes are on the crystal's structure and ground state.", "r²SCAN puts Cu's and Ag's filled d levels too high, so such a compound's gap is typically 0.6 to 1.1 eV too narrow, and can close."], "structure": {"cell": {"a": 13.775, "b": 3.644, "c": 15.37, "beta": 98.11}, "sites": [["Ag", "2a", 0, 0, 0], ["Ag", "2d", 0, 0.5, 0.5], ["As", "4i", 0.0069, 0, 0.2891], ["As", "4i", 0.2765, 0, 0.6304], ["As", "4i", 0.2919, 0, 0.1018], ["S", "4i", 0.0804, 0, 0.8598], ["S", "4i", 0.146, 0, 0.4372], ["S", "4i", 0.3381, 0, 0.9655], ["S", "4i", 0.3661, 0, 0.7607], ["S", "4i", 0.4132, 0, 0.3464]], "relaxed_in": "r²SCAN", "starting_structure": "a guess, made by putting other elements into another crystal's structure, and relaxing or resizing it with learned potentials"}, "values": {"filled_shells": {"Ag 4d": {"electrons_per_atom": 9.8, "centre_eV": -3.55, "lower_mark_eV": -4.8, "upper_mark_eV": -2.1}, "As 4s": {"electrons_per_atom": 1.9, "centre_eV": -10.4, "lower_mark_eV": -15.2, "upper_mark_eV": -2.0}, "As 4p": {"electrons_per_atom": 2.6, "centre_eV": null, "lower_mark_eV": null, "upper_mark_eV": -2.0}, "S 3p": {"electrons_per_atom": 4.5, "centre_eV": -3.31, "lower_mark_eV": -7.0, "upper_mark_eV": -0.9}}, "shares_within_0.3_eV_of_the_valence_band_top_percent": {"S 3p": 70, "As 4s": 12, "Ag 4d": 9, "As 4p": 6, "the rest": 3}, "shares_within_0.3_eV_of_the_conduction_band_bottom_percent": {"As 4p": 55, "S 3p": 20, "As 4s": 4, "Ag 4d": 3, "the rest": 18}, "shares_of_the_highest_filled_state_percent": {"S 3p": 58, "As 4p": 19, "Ag 4d": 11, "As 4s": 7, "the rest": 5}, "shares_of_the_lowest_empty_state_percent": {"As 4p": 62, "S 3p": 11, "As 4s": 3, "Ag 4d": 3, "the rest": 21}}, "ground_state": {"method": "r²SCAN", "program": "our DFT code", "energy_above_hull_meV_per_atom": 84, "magnetic_order": "none"}, "notes_on_the_results": {"notes": ["Part of As 4p lies far down, among the s bands, which pull its lower mark down to −12.7 eV, and can pull its centre too, which comes out at −5.07 eV, so neither is given as a value."]}, "run_times": {"this_property": ["Our DFT code, r²SCAN single point with density of states (18 atoms, 192 k-points, 1,024-point k-mesh for the density of states): 86 s on 16 vCPUs (AMD EPYC)."]}}